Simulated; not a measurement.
{"formula": "Po3Br", "space_group": "P-1", "property": "plasma frequency and Fermi velocity", "method": {"name": "r²SCAN+rVV10", "program": "The DFT code and BoltzTraP2 26.3.1", "known_error": "In our tests on 28 metals, its plasma frequencies missed the measured ones by 13% in the median and were mostly too high, most of all in the magnets Fe and FeSn, at 1.7 and 2.6 times the measured."}, "notes": ["BoltzTraP2 interpolated the bands from 1058 irreducible k-points. The sums over the Fermi surface are at 300 K, without spin–orbit coupling. The plasma frequency is Drude's, unscreened. All electrons are taken to have one mean free path λ, which isn't calculated. Correlations that make electrons heavier are left out.", "The remaining notes are on the crystal's structure and ground state.", "Nearly all the compounds of Po from which the hull is built are copies of like elements' compounds, so a missing competing phase is likelier than usual."], "caution": "Some of these results are doubtful; see the notes after them.", "structure": {"cell": {"a": 7.157, "b": 7.368, "c": 5.793, "alpha": 93.06, "beta": 95.62, "gamma": 105.48}, "sites": [["Po", "2i", 0.0365, 0.2267, 0.2724], ["Po", "2i", 0.2343, 0.8634, 0.3691], ["Po", "2i", 0.3191, 0.5288, 0.6063], ["Br", "2i", 0.4036, 0.2057, -0.032]], "relaxed_in": "r²SCAN+rVV10", "starting_structure": "a guess, made by putting other elements into another crystal's structure, with its cell estimated from like compounds, by learned potentials and a fit to DFT's volumes"}, "values": {"plasma_frequency_eV": 0.42, "rms_fermi_velocity_1e5_m_per_s": 2.5, "resistivity_times_mean_free_path_1e-16_ohm_m2": 762, "lowest_plasma_frequency_eV": 0.26, "highest_plasma_frequency_eV": 0.51, "resistivity_times_mean_free_path_along_best_axis_1e-16_ohm_m2": 547, "resistivity_times_mean_free_path_along_worst_axis_1e-16_ohm_m2": null}, "ground_state": {"method": "r²SCAN+rVV10", "program": "dft", "energy_above_hull_meV_per_atom": 52, "magnetic_order": "none"}, "notes_on_the_results": {"notes": ["The plasma frequency is 0.51 eV at 21° from the normal to the bc plane, 0.45 at 12° from b and 0.26 at 21° from c, with a root mean square of 0.42. On their own k-mesh, these sums have 0.039 states per eV and atom at the Fermi level.", "The resistivity times λ is 547 × 10⁻¹⁶ Ω m² at 17° from the normal to the bc plane, 644 at 11° from b and 1800 at 17° from c, with a harmonic mean of 762. A product of over 999 isn't given as a value, since it is only rough, and the k-mesh's noise can make it far too low.", "In this method it has few carriers, whose number rests on a slight overlap of the bands, so these figures are only rough.", "The remaining notes are on the crystal's structure and ground state.", "The crystal's relaxation moved far from the starting structure.", "The ground state's bands, in r²SCAN+rVV10, touch or overlap only slightly, and that functional can close a real gap.", "Spin–orbit coupling takes the ground state's density of states at the Fermi level from 0.04 to 0.11 per eV per atom."]}, "run_times": {"this_property": ["r²SCAN+rVV10 single point with band energies, 5 runs (8 atoms, 96 k-points): from 33 s (bands at 141 k-points) to 2.0 min (bands at 1,058 k-points) on 16 vCPUs (Intel Xeon), summing to 5.2 min.", "BoltzTraP2, band interpolation and Boltzmann transport, 3 runs (8 atoms, 3 bands): from 2 s (141 irreducible k-points) to 5 s (1,058 irreducible k-points) on 4 vCPUs (AMD EPYC), summing to 9 s.", "Together these used 85 vCPU-minutes."]}}